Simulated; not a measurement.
{"property": "nucleation of a metal on a surface: a small cluster, flat against heaped", "metal": "Pd", "atoms": 6, "substrate": "bare AlN(10-10)", "series": ["Pd clusters on bare AlN(10-10), by the number of atoms", "Clusters of 6 atoms on bare AlN(10-10), by the metal", "Clusters of 6 Pd atoms, by the substrate"], "slab": "The slab was cut from the bulk crystal, with 4 bilayers and a bare, relaxed back. The lowest 2 are held. Its cell has 96 atoms.", "method": "Plane-wave PAW DFT, with a dipole correction, a 2×2 k-mesh and 0.03 eV of Gaussian smearing, from which the energies are extrapolated to none. r²SCAN+rVV10 (cutoff 510 eV) chose the structures. PBEsol (510 eV) and rev-vdW-DF2 (510 eV) relaxed those again wherever they give a value, with no wider search. All are on r²SCAN+rVV10's lattice. HSE06+D3(BJ) (510 eV) gives single points on r²SCAN+rVV10's structures. In the DFT code each final energy had a search for lower electronic states with collinear spins, which doesn't try every magnetic order. There is no spin–orbit, zero-point or thermal term, and no vibrations were calculated. The free atom is in each method's lowest state, which needn't be the real atom's.", "search": "The learned potentials PET-MAD-S v1.6.0 and PET-OMat-S v1.0.0 (with D3) and a third one relaxed 490 random, grown and altered starts, and any that split or came within 4.3 Å of its periodic image was dropped. r²SCAN+rVV10 at 450 eV on a 1×1 k-mesh shifted off Γ began to relax 22 of their low structures, and went on with 5, of which 3 had the full settings. A potential also chose some of the relaxations' steps, but every structure here ends on DFT's own forces (at most 0.06 eV/Å, or 0.08 in the other relaxed methods). PBEsol's values for the heaped cluster of 6 are from another structure, which another search had chosen, and which is 0.05 eV lower in that method. rev-vdW-DF2's values for the heaped cluster of 6 are from another structure, which another search had chosen, and which is 0.05 eV lower in that method.", "definitions": "A cluster is heaped if an atom sits on top of others, or stands over 1.2 Å above one and clearly further from the slab, so an upright one counts. Any other is called flat, and can be tilted, puckered or even three-dimensional. Either may be a saddle. One under which a bond of the slab has parted counts apart, as reacted. Reactions, alloying and defects weren't searched for. But for their difference, the energies are of the lower of flat and heaped, and a positive binding is a gain.", "known_errors": "This method missed our own marks against measurements. In r²SCAN+rVV10, dimers' binding on metals had a median error of 47% (0.09 eV; always guessing the measured median gives 34%), too strong in 6 of 14, with the right sign in 10 of 11 changes over 0.1 eV. Lone atoms' binding, nearly all on metals, had a median error of 26% (0.53 eV; always guessing the measured median gives 15%), too strong in 21 of 26, with the right sign in 48 of 62 changes over 0.1 eV. Whether the flat cluster of six is the lower gave the observed wetting in 50 of 59 pairs, and wrongly said 'wets' in 9 and 'does not wet' in 0, while guessing that metals alone are wetted gets 50. No nitride, silica or passivated face was among these. A search of twice the effort from another seed, on 25 random pairs of this sort, ended over 0.1 eV lower for 8 of 129 structures and as much higher for 1 (by at most 1.2 eV, or 11% of that one's binding against free atoms). It found 6 forms that the first hadn't, and missed 3. With a denser mesh (and a metal one layer thicker) or a wider sheet, the binding per atom of 12 clusters of four against free atoms moved by at most 0.09 eV (2%). Heaped less flat moved by at most 0.11 eV (10% of its mean size), but for one case whose new search missed the lowest heap, by 2.0 eV.", "doubts": ["Bulk Pd is magnetic in r²SCAN+rVV10, which the real metal isn't.", "Some of these results are doubtful; see the notes after them."], "energies_eV": {"heaped less flat, for the whole cluster (positive if flat is lower)": {"r²SCAN+rVV10": 0.22, "PBEsol": 0.29, "rev-vdW-DF2": 0.24, "HSE06+D3(BJ)": 0.04}, "binding per atom, against lone adatoms": {"r²SCAN+rVV10": 0.57, "PBEsol": 0.62, "rev-vdW-DF2": 0.51, "HSE06+D3(BJ)": 0.35}, "binding of the last atom, against a lone adatom": {"r²SCAN+rVV10": 0.84, "PBEsol": 1.04, "rev-vdW-DF2": 0.83}, "energy per atom over the bulk metal": {"r²SCAN+rVV10": 0.82, "PBEsol": 0.77, "rev-vdW-DF2": 0.68}, "binding per atom, against free atoms": {"r²SCAN+rVV10": 3.62, "PBEsol": 3.68, "rev-vdW-DF2": 3.34, "HSE06+D3(BJ)": 3.08}, "binding against two clusters, of 4 and 2 atoms": {"r²SCAN+rVV10": 1.42, "PBEsol": 1.7, "rev-vdW-DF2": 1.41, "HSE06+D3(BJ)": 0.8}, "binding against two clusters, of 3 and 3 atoms": {"r²SCAN+rVV10": 1.58, "PBEsol": 1.88, "rev-vdW-DF2": 1.76}}, "agreement_on_the_sign": {"heaped less flat, for the whole cluster (positive if flat is lower)": "too close to tell, as a value is within 0.05 eV of zero", "binding per atom, against lone adatoms": "all 4 methods agree"}, "structures_in_r²SCAN+rVV10": {"surface_cell_ang": [[10.56, 0.0], [-4.69, 8.77]], "flat": {"shape": "planar", "raised_atoms": 0, "distances_between_neighbours_ang": [2.55, 2.55, 2.64, 2.64, 2.75, 2.75, 2.76, 2.79, 2.79], "each_atom's_nearest_in_the_slab_ang": ["N 2.13", "N 2.09", "N 2.01", "Al 2.57, Al 2.69", "N 2.13", "Al 2.57, Al 2.69"], "heights_over_the_clean_slab's_highest_atom_but_H_ang": [1.69, 1.65, 1.67, 2.13, 1.69, 2.13], "largest_move_of_a_slab_atom_but_H_ang": 0.32, "bader_charge_e": -1.43, "atoms'_Hirshfeld_moments_muB": [0.0, 0.0, 0.0, 0.0, 0.0, 0.0], "moment_of_the_cell_muB": 0.0, "highest_filled_and_lowest_empty_level_on_the_mesh_from_the_vacuum_eV": [-5.0, -4.53], "binding_within_the_cluster_lifted_off_and_frozen_eV": 10.14, "binding_of_that_frozen_cluster_to_the_slab_eV": 11.6, "distance_to_its_periodic_image_ang": 5.2, "atoms_from_its_middle_ang": ["Pd -1.51 -2.58 -0.14", "Pd 0.73 -1.37 -0.18", "Pd -1.48 2.78 -0.16", "Pd 0.86 1.33 0.31", "Pd 2.99 -0.17 -0.14", "Pd -1.58 0.03 0.31"], "nearest_slab_atoms_ang": ["N -1.05 1.96 -1.94", "N 1.37 -2.57 -1.77", "N 4.06 -1.05 -1.76", "N -1.39 -3.96 -1.76", "Al -0.16 0.29 -1.81", "Al 2.50 1.67 -1.80", "Al -2.78 -1.15 -1.80", "Al -2.43 4.56 -1.79", "Al -0.32 -2.67 -2.64", "Al 2.40 -1.22 -2.64", "Al 0.13 3.18 -2.66", "Al -2.72 1.66 -2.66", "N 1.73 3.32 -1.79", "N -3.72 0.41 -1.79", "N 1.49 0.42 -2.77", "N -1.18 -1.00 -2.77", "Al 5.19 0.23 -2.56", "Al -3.08 -4.18 -2.56", "N -0.80 4.85 -2.68", "N -3.58 3.36 -2.68"]}, "heaped": {"shape": "three-dimensional", "raised_atoms": 1, "distances_between_neighbours_ang": [2.55, 2.59, 2.6, 2.61, 2.63, 2.63, 2.7, 2.85, 2.85], "each_atom's_nearest_in_the_slab_ang": ["N 2.18, Al 2.51", "N 2.16", "N 2.20, Al 2.36", "N 2.13", "N 2.22, Al 2.38", "Al 4.01"], "heights_over_the_clean_slab's_highest_atom_but_H_ang": [1.76, 1.71, 2.04, 1.68, 2.07, 3.67], "largest_move_of_a_slab_atom_but_H_ang": 0.25, "bader_charge_e": -1.05, "atoms'_Hirshfeld_moments_muB": [-0.2, -0.3, 0.4, -0.2, 0.3, 0.0], "moment_of_the_cell_muB": 0.0, "highest_filled_and_lowest_empty_level_on_the_mesh_from_the_vacuum_eV": [-4.51, -3.96], "binding_within_the_cluster_lifted_off_and_frozen_eV": 10.86, "binding_of_that_frozen_cluster_to_the_slab_eV": 10.66, "distance_to_its_periodic_image_ang": 4.6, "atoms_from_its_middle_ang": ["Pd 2.29 -0.08 -0.39", "Pd 0.01 -1.30 -0.44", "Pd -1.34 1.18 -0.12", "Pd -2.38 -2.56 -0.47", "Pd 0.90 2.39 -0.09", "Pd 0.52 0.37 1.51"], "nearest_slab_atoms_ang": ["N -2.21 -3.96 -2.08", "N 0.53 -2.53 -2.15", "N 3.26 -1.04 -2.09", "N -1.82 1.85 -2.16", "N 0.94 3.30 -2.11", "Al -0.91 0.21 -2.23", "Al 1.78 1.63 -2.16", "Al -3.63 -1.19 -2.14", "Al -1.14 -2.68 -2.97", "Al 1.61 -1.22 -2.96", "N -2.01 -1.04 -3.09", "N 0.72 0.41 -3.11", "Al -3.89 -4.19 -2.89", "Al 4.40 0.21 -2.90", "Al -0.71 3.09 -2.91"]}}, "states_in_HSE06+D3(BJ)": {"flat": {"moment_of_the_cell_muB": 0.0, "highest_filled_and_lowest_empty_level_on_the_mesh_from_the_vacuum_eV": [-5.06, -4.18]}, "heaped": {"moment_of_the_cell_muB": 0.0, "highest_filled_and_lowest_empty_level_on_the_mesh_from_the_vacuum_eV": [-4.92, -3.47]}, "clean slab": {"band_edges_from_the_vacuum_on_a_2x2_mesh_through_Gamma_eV": [-6.3, -2.43]}, "D3's_part_of_heaped_less_flat_which_can_jump_with_coordination_eV": 0.2}, "lone_adatom": {"binding_against_the_free_atom_eV": {"r²SCAN+rVV10": 3.05, "PBEsol": 3.06, "rev-vdW-DF2": 2.83, "HSE06+D3(BJ)": 2.73}, "in_r²SCAN+rVV10": {"each_atom's_nearest_in_the_slab_ang": ["N 2.07"], "heights_over_the_clean_slab's_highest_atom_but_H_ang": [1.66], "largest_move_of_a_slab_atom_but_H_ang": 0.22, "bader_charge_e": -0.26, "atoms'_Hirshfeld_moments_muB": [0.0], "moment_of_the_cell_muB": 0.0, "highest_filled_and_lowest_empty_level_on_the_mesh_from_the_vacuum_eV": [-4.93, -3.07]}}, "free_atom's_unpaired_electrons": {"r²SCAN+rVV10": 0.0, "PBEsol": 0.0, "rev-vdW-DF2": 0.0, "HSE06+D3(BJ)": 0.0}, "bulk_metal_cohesive_energy_eV": {"r²SCAN+rVV10": 4.44, "PBEsol": 4.44, "rev-vdW-DF2": 4.02}, "clean_slab_in_r²SCAN+rVV10": {"band_edges_from_the_vacuum_on_a_2x2_mesh_through_Gamma_eV": [-5.83, -2.68]}, "other_runs": "Those of the lone adatom, the clean slab and the other references are in this pair's record of two atoms, and each smaller cluster's in its own.", "notes_on_the_results": {"doubts": ["With 5 and 6 Pd a learned potential gave a lower structure that came too near its periodic image, such as an endless chain, so a larger cell may hold a lower and longer shape.", "The program questioned the state or energy of the heaped cluster in HSE06+D3(BJ) (unconfirmed_state)."]}, "run_times": ["relaxations with a learned potential, and not DFT, 5 runs (102 atoms): 1 to 26 s each on one shared H100.", "search for a cluster's structures on the learned potential PET-MAD-S v1.6.0 (102 atoms): 385 s on 8 vCPUs (Intel Xeon).", "search for a cluster's structures on the learned potential PET-OMat-S v1.0.0 (102 atoms): 447 s on 8 vCPUs (Intel Xeon).", "r²SCAN+rVV10 points of a first look at a cluster, in the DFT code, 10 runs (102 atoms): 68 to 453 s each on 8 vCPUs (AMD EPYC, AMD EPYC 9755, Intel Xeon).", "r²SCAN+rVV10 points of a first look at a cluster (first steps chosen on PET-MAD-S v1.6.0, corrected to them), in the DFT code, 6 runs (102 atoms): 98 to 166 s each on 8 vCPUs (AMD EPYC, AMD EPYC 9755, Intel Xeon).", "r²SCAN+rVV10 points of a first look at a cluster (first steps chosen on PET-OMat-S v1.0.0, corrected to them), in the DFT code, 6 runs (102 atoms): 63 to 142 s each on 8 vCPUs (AMD EPYC, AMD EPYC 9755, Intel Xeon).", "r²SCAN+rVV10 points that relax a cluster (first steps chosen on PET-MAD-S v1.6.0, corrected to them), in the DFT code (102 atoms): 67 s on 8 vCPUs (Intel Xeon).", "r²SCAN+rVV10 points that relax a cluster, in the DFT code, 3 runs (102 atoms): 22 to 142 s each on 8 vCPUs (AMD EPYC 9755, Intel Xeon).", "r²SCAN+rVV10 points that relax a cluster (first steps chosen on PET-OMat-S v1.0.0, corrected to them), in the DFT code (102 atoms): 93 s on 8 vCPUs (Intel Xeon).", "r²SCAN+rVV10 points that relax a cluster, with the search for lower states (first steps chosen on PET-MAD-S v1.6.0, corrected to them), in the DFT code (102 atoms): 357 s on 16 vCPUs (Intel Xeon).", "r²SCAN+rVV10 points that relax a cluster, with the search for lower states, in the DFT code, 2 runs (102 atoms): 225 to 351 s each on 16 vCPUs (AMD EPYC).", "PBEsol points that relax a cluster, with the search for lower states (first steps chosen on PET-MAD-S v1.6.0, corrected to them), in the DFT code (102 atoms): 131 s on 16 vCPUs (Intel Xeon 6975P-C).", "rev-vdW-DF2 points that relax a cluster, with the search for lower states (first steps chosen on PET-MAD-S v1.6.0, corrected to them), in the DFT code (102 atoms): 178 s on 16 vCPUs (Intel Xeon).", "HSE06+D3(BJ) single point of a cluster on its slab, with the search for lower states, in the DFT code, 2 runs (102 atoms): 1,375 to 8,972 s each on 32 vCPUs (AMD EPYC 9755, Intel Xeon).", "r²SCAN+rVV10 single points of a cluster lifted off its slab, with the search for lower states, in the DFT code, 2 runs (6 atoms): 182 to 247 s each on 8 vCPUs (AMD EPYC 9755).", "PBEsol points that relax a cluster, with the search for lower states, in the DFT code (102 atoms): 1,003 s on 16 vCPUs (Intel Xeon).", "rev-vdW-DF2 points that relax a cluster, with the search for lower states, in the DFT code (102 atoms): 347 s on 16 vCPUs (Intel Xeon)."]}